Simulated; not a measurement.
{"formula": "AsOF3", "space_group": "P1", "property": "spontaneous polarisation and its reversal", "method": {"name": "r²SCAN+rVV10, by the Berry phase along a path from a relaxed non-polar structure, at 0 K", "program": "The DFT code, with our own scripts for that structure, the path, the branch and the barrier", "known_error": "The error of these figures isn't known, since our tests against measurement counted no such run."}, "notes": ["Of six far references that were found, DFT was given only the two that a learned potential, PET-OMat, chose after relaxing each itself. No value here is the potential's.", "References were sought only in the crystal's primitive cell. An antipolar order that needs a larger cell wasn't tried, and could lie far lower, even below the crystal.", "The search can miss a real ferroelectric, as in our tests it did NaNO₂, which reverses by turning its groups.", "The remaining notes are on the crystal's structure and ground state.", "The gap of a halide in r²SCAN+rVV10 is typically 25 to 35% too narrow, by our tests."], "caution": "Some of these results are doubtful; see the notes after them.", "values": {"spontaneous_polarisation_μC_per_cm2": null, "switching_barrier_upper_bound_meV_per_atom": null, "polar_well_depth_upper_bound_meV_per_atom": null, "ideal_switching_field_upper_bound_MV_per_cm": null}, "structure": {"cell": {"a": 5.243, "b": 5.217, "c": 5.27, "alpha": 87.98, "beta": 89.53, "gamma": 118.24}, "sites": [["As", "1a", 0, 0, 0], ["As", "1a", 0.4631, 0.8789, 0.6945], ["O", "1a", 0.1859, 0.7917, 0.8968], ["O", "1a", 0.6999, 0.7674, 0.7862], ["F", "1a", -0.1579, 0.7373, 0.237], ["F", "1a", 0.2812, 0.2141, 0.1847], ["F", "1a", 0.6341, 0.2287, 0.5958], ["F", "1a", 0.3281, 0.7146, 0.4262], ["F", "1a", 0.7966, 0.168, 0.0846], ["F", "1a", 1.1552, 0.2447, 0.7416]], "relaxed_in": "r²SCAN+rVV10", "starting_structure": "a guess, made by putting other elements into another crystal's structure, and relaxing or resizing it with learned potentials"}, "ground_state": {"method": "r²SCAN+rVV10", "program": "dft", "energy_above_hull_meV_per_atom": 6, "magnetic_order": "none"}, "notes_on_the_results": {"notes": ["This run failed a check, so its figures are only in these notes, as calculated, and aren't given as values. The route that was found is so long and so high that it says little of the crystal's own polarisation.", "The polarisation came out as 122 μC/cm², along [0 0.55 −1]. The polarisation is the change from the reference, a non-polar structure halfway to the reversed crystal, on the one branch that the Berry phase follows over 11 points of a path from there to the crystal, which are interpolated and not relaxed. It is the charge that this route carries, and one that moves other atoms, or turns whole molecules, can give another size or the opposite sign.", "Relaxed with its symmetry held, the reference has space group C2/c, and came out 81.5 meV per atom above the crystal.", "With its own axes and origin, it has a = 5.135 Å, b = 9.668 Å, c = 4.496 Å and beta = 95.61°, with As at 4c (0.25, 0.25, 0), O at 4e (0, 0.6796, 0.25), F at 4e (0, 0.1767, 0.25) and F at 8f (0.2479, 0.0958, 0.817).", "From the reference to the crystal, the crystal's sites move along the polarisation by As1 +1.26, As2 +0.12, O1 −0.08, O2 −1.45, F1 −0.56, F2 +0.86, F3 −0.19, F4 −0.08, F5 −0.20 and F6 +0.16 Å, measured from the mean of the F atoms. The largest shift in any direction is 1.77 Å, of F.", "Barrier to reversal: at most 1098 meV per atom, at 38% of the way from the crystal to the reference. The points between the two are interpolated and not relaxed, so the hump may be far smaller or absent on a better path, and another route could be easier. Without the hump, the barrier would be the reference's own height.", "Ideal switching field: at most 565 MV/cm, from the path's steepest slope of the energy against the polarisation, with the whole crystal turning over at once. Real crystals switch at far lower fields, by moving the walls between domains, if they don't break down first.", "The path has a gap at every point that was calculated, and the reference's is 3.56 eV.", "The search found only far references, which take a large shear, or a shift of over 1.2 Å for some atom or 0.56 Å as a root mean square. A real crystal may well not switch by so long a route.", "A path with a barrier of over 300 meV per atom doesn't show that a field could reverse the crystal.", "The remaining notes are on the crystal's structure and ground state.", "The crystal's relaxation moved far from the starting structure.", "The crystal lies 6 meV per atom above another structure of this formula, one from our own calculations in space group P-1, made of separate As₄O₄F₁₂ molecules."]}, "run_times": {"this_property": ["The learned potential PET-OMat, screening of polarisation-switching paths (10 atoms, 6 paths): 30 s on 4 vCPUs (Intel Xeon).", "r²SCAN+rVV10 relaxation, 5 runs (10 atoms): from 7 s (392 k-points, 2 steps) to 50 s (90 k-points, 17 steps) on 16 vCPUs, summing to 86 s.", "r²SCAN+rVV10 single point (10 atoms, 384 k-points): 10 s on 16 vCPUs (Intel Xeon).", "r²SCAN+rVV10 single point with band energies (10 atoms, 96 k-points, bands at 260 k-points): 6 s on 16 vCPUs (AMD EPYC).", "r²SCAN+rVV10 single point with band energies (10 atoms, 96 k-points, bands at 7 k-points): 6 s on 4 vCPUs (Intel Xeon).", "r²SCAN+rVV10 single point with Berry-phase polarisation, 11 runs (10 atoms, 150 k-points): 11 to 24 s each on 4 vCPUs (Intel Xeon), summing to 3.2 min.", "Together these used 43 vCPU-minutes."]}}